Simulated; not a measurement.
{"material": "amorphous Si₅₉Al₄₁ oxynitride with 22% N", "family": "silicate, aluminate and oxynitride glasses", "design": {"Al": 41, "Mg": 0, "Sr": 0, "La": 0, "Y": 0, "Sc": 0, "Ta": 0, "Ti": 0, "nitrogen": 22}, "nominal_atomic_percent": {"Si": 22.54, "Al": 15.67, "O": 48.2, "N": 13.59}, "method": "One small cell of this glass, which a learned potential quenched from the melt. r²SCAN in the DFT code relaxed the atoms without spin, in a cell whose volume the potential had set, and HSE06 was run on the result. A gap lies between a cell's highest filled and lowest empty levels at Γ, so tail and defect states count. The formation energy is from the elements' crystals and O₂ and N₂ molecules, with no correction. The quench is many orders of magnitude faster than any real melt's, and the glass has no hydrogen or pores, so a deposited film may be denser or lighter. This composition may crystallise, unmix or lose nitrogen when it is really melted.", "check_against_measurements": "None of these values has been checked against measurements.", "atoms_in_the_cell": {"Al": 13, "N": 11, "O": 39, "Si": 18}, "shows_crystalline_order": false, "formation_energy_ev_per_atom": -2.485, "r2scan_gap_ev": 3.807, "hse06_gap_ev": 4.744, "relaxation": {"converged": true, "steps": 12, "energy_change_ev": -0.122, "largest_force_left_ev_per_angstrom": 0.016}, "structure_from_the_learned_potential": {"cubic_cell_side_angstrom": 10.065, "positions_angstrom": {"Al": [[5.06, 2.043, 8.462], [6.381, 3.778, 3.343], [7.529, 0.091, 3.212], [7.412, 1.939, 1.107], [3.549, 9.292, 4.067], [4.993, 4.468, 5.495], [7.657, 4.33, 7.967], [5.933, 7.069, 7.219], [8.34, 6.934, 9.017], [9.658, 2.46, 3.487], [9.918, 2.79, 6.411], [7.569, 1.194, 7.891], [9.423, 7.663, 3.925]], "N": [[9.329, 5.02, 8.974], [9.617, 8.814, 5.282], [0.798, 1.563, 2.217], [5.304, 5.223, 3.831], [3.202, 3.978, 5.681], [6.483, 1.192, 9.453], [1.401, 2.533, 7.329], [1.621, 5.973, 0.626], [3.762, 3.39, 8.304], [9.533, 7.267, 7.642], [2.556, 5.206, 3.282]], "O": [[8.424, 2.69, 7.437], [3.293, 0.002, 2.483], [1.324, 1.018, 9.573], [6.522, 3.261, 1.729], [8.446, 9.818, 7.549], [4.938, 9.098, 10.032], [1.278, 10.034, 6.972], [1.693, 5.247, 7.6], [1.803, 0.088, 4.373], [2.821, 7.995, 9.424], [3.863, 7.603, 4.161], [9.774, 1.448, 5.206], [7.553, 8.613, 0.058], [8.195, 3.734, 4.078], [4.755, 8.293, 7.571], [8.52, 6.313, 4.419], [6.137, 3.759, 8.684], [9.986, 9.456, 0.81], [5.946, 1.443, 6.972], [4.264, 5.789, 9.543], [6.896, 6.195, 8.487], [8.955, 1.796, 0.226], [6.884, 0.379, 4.745], [8.335, 1.544, 2.739], [5.684, 2.793, 4.771], [0.673, 7.161, 2.943], [0.756, 3.508, 4.408], [3.485, 0.511, 8.343], [2.969, 2.46, 3.462], [9.588, 4.714, 6.302], [8.362, 8.585, 2.705], [3.914, 6.829, 1.722], [7.103, 4.744, 6.223], [9.095, 6.898, 0.621], [4.35, 0.352, 5.12], [7.214, 7.827, 6.345], [6.541, 0.213, 1.749], [10.035, 4.762, 1.879], [4.918, 5.551, 7.023]], "Si": [[3.945, 8.973, 8.756], [3.149, 6.66, 0.288], [6.328, 9.796, 0.22], [8.316, 4.954, 5.163], [0.575, 0.052, 5.493], [8.677, 8.455, 6.679], [2.22, 1.104, 2.963], [2.514, 3.807, 7.212], [4.027, 6.223, 3.274], [1.852, 1.059, 8.058], [0.229, 1.031, 0.708], [1.281, 5.787, 2.359], [0.135, 5.698, 7.585], [0.016, 5.452, 0.383], [2.372, 3.782, 4.236], [4.789, 4.719, 8.484], [5.662, 1.222, 5.342], [8.818, 8.448, 1.134]]}}, "structure_relaxed_by_dft": {"cubic_cell_side_angstrom": 10.065, "positions_angstrom": {"Al": [[5.104, 2.082, 8.473], [6.374, 3.806, 3.365], [7.528, 0.066, 3.25], [7.42, 1.928, 1.165], [3.553, 9.327, 4.061], [4.851, 4.47, 5.435], [7.689, 4.303, 8.01], [5.943, 7.061, 7.167], [8.337, 6.902, 8.971], [9.657, 2.452, 3.486], [9.91, 2.727, 6.55], [7.559, 1.135, 7.94], [9.454, 7.663, 3.905]], "N": [[9.302, 5.047, 8.958], [9.597, 8.86, 5.235], [0.819, 1.583, 2.208], [5.271, 5.246, 3.816], [3.095, 4.008, 5.658], [6.463, 1.192, 9.487], [1.426, 2.493, 7.388], [1.624, 5.958, 0.605], [3.817, 3.394, 8.244], [9.495, 7.213, 7.551], [2.541, 5.255, 3.256]], "O": [[8.423, 2.644, 7.538], [3.331, 0.053, 2.488], [1.296, 0.947, 9.584], [6.546, 3.267, 1.762], [8.435, 9.773, 7.552], [4.929, 9.072, 10.034], [1.238, 10.008, 6.981], [1.708, 5.229, 7.665], [1.818, 0.105, 4.367], [2.811, 7.984, 9.392], [3.848, 7.631, 4.123], [9.82, 1.49, 5.252], [7.541, 8.659, 0.076], [8.169, 3.726, 4.106], [4.757, 8.278, 7.548], [8.693, 6.267, 4.487], [6.166, 3.782, 8.733], [9.961, 9.443, 0.87], [5.96, 1.444, 6.996], [4.232, 5.777, 9.491], [6.83, 6.269, 8.522], [8.943, 1.765, 0.252], [6.875, 0.404, 4.768], [8.351, 1.504, 2.771], [5.652, 2.833, 4.826], [0.679, 7.22, 2.868], [0.729, 3.57, 4.253], [3.456, 0.457, 8.332], [2.981, 2.498, 3.452], [9.72, 4.597, 6.303], [8.317, 8.534, 2.717], [3.91, 6.842, 1.677], [7.269, 4.806, 6.325], [9.085, 6.916, 0.566], [4.333, 0.387, 5.141], [7.194, 7.848, 6.27], [6.523, 0.227, 1.788], [9.988, 4.826, 1.866], [4.956, 5.516, 6.963]], "Si": [[3.952, 8.943, 8.74], [3.143, 6.658, 0.25], [6.296, 9.796, 0.26], [8.416, 4.91, 5.203], [0.596, 0.066, 5.479], [8.656, 8.445, 6.617], [2.251, 1.145, 2.945], [2.506, 3.781, 7.221], [4.008, 6.256, 3.235], [1.849, 1.0, 8.08], [0.221, 1.004, 0.736], [1.262, 5.812, 2.333], [0.158, 5.674, 7.563], [0.016, 5.465, 0.358], [2.326, 3.819, 4.175], [4.827, 4.733, 8.451], [5.65, 1.246, 5.37], [8.795, 8.436, 1.143]]}}, "run_times": ["a learned potential's quench at 7 K/ps in LAMMPS, 4 melts to a run, 4 runs (398 to 403 atoms): 2,963 to 3,279 s each on 4 vCPUs (Intel Xeon).", "a learned potential's quench of 6 small cells in LAMMPS (81 atoms): 175 s on 4 vCPUs (Intel Xeon).", "r²SCAN relaxation, 6 runs (79 to 81 atoms): 22 to 72 s each on 16 vCPUs (AMD EPYC, Intel Xeon).", "r²SCAN single point, 6 runs (79 to 81 atoms): 5 to 12 s each on 16 vCPUs (AMD EPYC, Intel Xeon).", "HSE06 single point, 6 runs (79 to 81 atoms): 13 to 32 s each on 16 vCPUs (Intel Xeon)."]}